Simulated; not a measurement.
{"series": "Thermal ALD on IrSi(011) from IrCl(CO)3", "what_changes": "the co-reactant", "about": "These values are gathered from the members' own records, and the series may have further members that aren't given here. A pair of members is compared in the methods that have both. The methods disagree on it if two put it in opposite orders, each by more than any stated margin, and it's otherwise too close to tell if one is within that margin. Signs are counted likewise. A percentage is null where the mean size is within the margin. Agreement between methods doesn't show that they're right.", "quantities": [{"quantity": "the lowest temperature at which the film grows, limited or not, in K", "methods_and_checks": ["Our own mean-field simulations of thermal ALD on one face of the film, every 25 °C from 50 to 650 °C, with rate constants from plane-wave DFT: rev-vdW-DF2's structures and vibrations, and each functional's single points. Doses are 10 Pa of the precursor for 2 s and 100 Pa of each co-reactant for 10 s. optB88-vdW is close kin to rev-vdW-DF2, and RPBE has no dispersion, which can give a molecule a false barrier to landing. The model has only the film's own surface and buries free carbon only where a quantity says so, so it can miss the decomposition that ends a real window. It assumes that by-products never return, so that an uphill cycle can run, that a dose of Si or B limits itself, and that just one layer of a compound film can react in a cycle, and mixes freely. It also assumes that H and a co-reactant's own species don't crowd the precursor's, though in DFT's layers they do. Many windows rest on that, so a note gives rev-vdW-DF2's value with shared crowding where it differs. Each cycle has its own list of steps, whose choice can change a carbon-bearing precursor's growth hundreds of times, and decide whether there is any. A full layer can jam, since a step's products need their whole size in it, which can give a false lack of growth. Growth can be very sensitive to those sizes: making one residue 7% smaller cut one cycle's a hundredfold, and giving fragments that differ only in H their own sizes, in place of one, moved some onsets by over 200 K, in several functionals alike. Growth counts as the film's where it's near its composition, the precursor doesn't go on depositing with its residues, and no one foreign solid stays favoured, with over one atom a nm² of its foreign elements on the face, through all the doses (in unlimited growth, the precursor's) of the last cycle, or of most of the last ones where they swing. One usually is after some dose, so a real film may be impure. Growth doesn't count as self-limited where a longer dose of the precursor, or of a co-reactant with Al or Zn, was found to raise the deposit steeply, to several layers. All four functionals put every checked deposition from a halide, a carbonyl or RuO4 too far uphill, by about half of its enthalpy's mean size, so a lack of growth, or etching, may be false even where they agree. This model missed our pass mark against published processes (70% of each outcome right, and temperatures within 50 K, better than guessing their median and 75% in order). So did an earlier version, whose cases guided its changes. It ran at its own doses, on flat faces, and is fitted to no case, but wasn't built blind to any. Growth counted, self-limited or not, at any temperature that the paper tried, unless one foreign solid stayed favoured. The figures are rev-vdW-DF2's. Its new cases are too few for a pass. Of 6 processes that grew the metal, it grew it in 3, but all of those are just old cases with one more dose. In 6 that grew an oxide or a nitride, it grew no metal, but nothing else either. For 7 precursors, its temperatures of decomposition were a mean 219 K from the published ones (42% of the absolute temperature; +162 K with its sign), or 120 K (23%; +40 K) if their carbon can become graphite, against 85 K for guessing their median. Many of the published ones are only upper bounds, and one is disputed. On the old cases, which are no test of the changes, it grew the metal in 19 of the 24 that did (RPBE in 4, and rev-vdW-DF2 in 2 if every adsorbate crowds every other), and wrongly in 3 of the 11 that didn't. It was off by 78 K (16%; +58 K) in 18 lowest reported temperatures of growth, against 47 K for guessing, and by 267 K (50%; +255 K) in 8 of decomposition, or 126 K (24%; +37 K) with graphite, against 86 K. Temperatures outside 50 to 650 °C count as those ends, and without graphite 9 of the 15 precursors didn't decompose below 650 °C. Most of the processes that grew the metal burn the ligands of Ru, Rh or Ir, and none confirms the model's growth from a chloride, or of a silicide or an aluminide. The model also missed our pass mark on published processes for Co, Cu, Ni, Pt, W and four nitrides, with no silicide or aluminide among them. They were listed beforehand, but the model was then changed after runs on closely related cycles, and a few weren't calculated. In rev-vdW-DF2 it grew the metal in 13 of 15 that did (7 if every adsorbate crowds every other, and 4 in RPBE), though two of those were only a Cu precursor's own decomposition. The count stayed at 13 until more of nitrogen's steps were added, which made it 14, but that came after these results had been seen, so the gain is no test. It grew the metal in just 2 of 12 more that had been set aside as poorer tests. It grew a conducting nitride in 2 of 10 that did, and only from 450 °C. Of 28 that gave an oxide, another nitride or nothing, it wrongly grew the conductor in 11 (4 with that crowding), and nothing in 14. With O₂ or O₃ as the only co-reactant, all 12 processes of Co, Cu, Ni and W really gave oxides, but it gave the metal in 7. It was off by a mean 122 K (23% of the absolute temperature; +89 K with its sign) in 11 lowest reported temperatures of growth, most of all on the nitrides, against 79 K for guessing their median. In 11 temperatures of decomposition, many only bounds and none on Cu or Ni, it was off by 264 K (51%; +264 K), or 135 K (26%; +84 K) with graphite, against 66 K. Those figures count as 650 °C the 2 that didn't grow below that, and the 7 that didn't decompose (1 with graphite)."], "members": [{"member": "Si2Cl6 and then H2", "note": "None up to 923 K in rev-vdW-DF2, r²SCAN+rVV10, optB88-vdW and RPBE. Any metal from the precursor by itself grows at this compound face's rates, though it would soon cover the face, so such growth may be false. The precursor's carbon has no sink in the model's main runs, so any that stays shuts the face, and limits the growth by assumption. A lack of deposition by the precursor alone, or a window's upper end, is therefore no sign that it's stable. In the other limit, if its carbon can also become graphite with no barrier, which may be too easy, the precursor alone first goes on depositing at 325 °C in rev-vdW-DF2. Only bare C atoms and chains become graphite, so any other fragments can jam the face, and delay that by over 100 K. Near or below the simulated amounts of Cl*, DFT's layers rebuild the face or react, so their saturation is unsure, and a real face may go on reacting."}, {"member": "Si2H6", "note": "None up to 923 K in rev-vdW-DF2, r²SCAN+rVV10 and optB88-vdW. Any metal from the precursor by itself grows at this compound face's rates, though it would soon cover the face, so such growth may be false. At 250 °C in optB88-vdW the deposit rises in step with the precursor's dose, though the precursor alone deposits almost nothing. That run has only the shared steps, and may crowd the precursor's own O, N or Si differently, so either result may be false. The precursor's carbon has no sink in the model's main runs, so any that stays shuts the face, and limits the growth by assumption. A lack of deposition by the precursor alone, or a window's upper end, is therefore no sign that it's stable. In the other limit, if its carbon can also become graphite with no barrier, which may be too easy, the precursor alone first goes on depositing at 325 °C in rev-vdW-DF2. Only bare C atoms and chains become graphite, so any other fragments can jam the face, and delay that by over 100 K. Growth counts as self-limited at 325 °C in rev-vdW-DF2, but may not be saturated, since at up to 100 K less the deposit rises steeply with a longer dose. At 200 to 225 °C in RPBE the cycles don't settle, but swing, and their mean is given. Such swings need the model's uniform layer, and may not be real. In rev-vdW-DF2 at 325 to 400 °C a dose converts or removes nearly all of the main solid in the one layer within reach, so with a deeper reach it might go on.", "RPBE": 423.0}, {"member": "Si3H8", "note": "None up to 923 K in rev-vdW-DF2, r²SCAN+rVV10 and optB88-vdW. At 625 to 650 °C in RPBE the deposit's ratio of Si to Ir is over an eighth off 1, so some or all of it is another silicide or the metal, though it counts as IrSi. Any metal from the precursor by itself grows at this compound face's rates, though it would soon cover the face, so such growth may be false. At 250 °C in optB88-vdW the deposit rises in step with the precursor's dose, though the precursor alone deposits almost nothing. That run has only the shared steps, and may crowd the precursor's own O, N or Si differently, so either result may be false. The precursor's carbon has no sink in the model's main runs, so any that stays shuts the face, and limits the growth by assumption. A lack of deposition by the precursor alone, or a window's upper end, is therefore no sign that it's stable. In the other limit, if its carbon can also become graphite with no barrier, which may be too easy, the precursor alone first goes on depositing at 325 °C in rev-vdW-DF2. Only bare C atoms and chains become graphite, so any other fragments can jam the face, and delay that by over 100 K. Growth counts as self-limited at 325 °C in rev-vdW-DF2; 375 °C in r²SCAN+rVV10, but may not be saturated, since at up to 100 K less the deposit rises steeply with a longer dose. In rev-vdW-DF2 at 325 to 400 °C a dose converts or removes nearly all of the main solid in the one layer within reach, so with a deeper reach it might go on.", "RPBE": 898.0}, {"member": "SiCl4 and then H2", "note": "None up to 923 K in rev-vdW-DF2, r²SCAN+rVV10, optB88-vdW and RPBE. Any metal from the precursor by itself grows at this compound face's rates, though it would soon cover the face, so such growth may be false. The precursor's carbon has no sink in the model's main runs, so any that stays shuts the face, and limits the growth by assumption. A lack of deposition by the precursor alone, or a window's upper end, is therefore no sign that it's stable. In the other limit, if its carbon can also become graphite with no barrier, which may be too easy, the precursor alone first goes on depositing at 325 °C in rev-vdW-DF2. Only bare C atoms and chains become graphite, so any other fragments can jam the face, and delay that by over 100 K. Near or below the simulated amounts of Cl*, DFT's layers rebuild the face or react, so their saturation is unsure, and a real face may go on reacting."}, {"member": "SiH2Cl2", "note": "With shared crowding, 698 K. At 350 °C in rev-vdW-DF2; 425 to 450 °C in r²SCAN+rVV10; 300 to 325 °C in optB88-vdW; 550 to 650 °C in RPBE the deposit's ratio of Si to Ir is over an eighth off 1, so some or all of it is another silicide or the metal, though it counts as IrSi. Any metal from the precursor by itself grows at this compound face's rates, though it would soon cover the face, so such growth may be false. The precursor's carbon has no sink in the model's main runs, so any that stays shuts the face, and limits the growth by assumption. A lack of deposition by the precursor alone, or a window's upper end, is therefore no sign that it's stable. In the other limit, if its carbon can also become graphite with no barrier, which may be too easy, the precursor alone first goes on depositing at 325 °C in rev-vdW-DF2. Only bare C atoms and chains become graphite, so any other fragments can jam the face, and delay that by over 100 K. In rev-vdW-DF2 at 300 to 400 °C a dose converts or removes nearly all of the main solid in the one layer within reach, so with a deeper reach it might go on. Near or below the simulated amounts of Cl*, DFT's layers rebuild the face or react, so their saturation is unsure, and a real face may go on reacting.", "rev-vdW-DF2": 573.0, "r²SCAN+rVV10": 648.0, "optB88-vdW": 573.0, "RPBE": 723.0}, {"member": "SiH2I2", "note": "None up to 923 K in rev-vdW-DF2, r²SCAN+rVV10 and optB88-vdW. At 550 °C in RPBE the deposit's ratio of Si to Ir is over an eighth off 1, so some or all of it is another silicide or the metal, though it counts as IrSi. Any metal from the precursor by itself grows at this compound face's rates, though it would soon cover the face, so such growth may be false. At 250 °C in optB88-vdW the deposit rises in step with the precursor's dose, though the precursor alone deposits almost nothing. That run has only the shared steps, and may crowd the precursor's own O, N or Si differently, so either result may be false. The precursor's carbon has no sink in the model's main runs, so any that stays shuts the face, and limits the growth by assumption. A lack of deposition by the precursor alone, or a window's upper end, is therefore no sign that it's stable. In the other limit, if its carbon can also become graphite with no barrier, which may be too easy, the precursor alone first goes on depositing at 325 °C in rev-vdW-DF2. Only bare C atoms and chains become graphite, so any other fragments can jam the face, and delay that by over 100 K. Growth counts as self-limited at 325 °C in rev-vdW-DF2, but may not be saturated, since at up to 100 K less the deposit rises steeply with a longer dose. In rev-vdW-DF2 at 325 to 400 °C a dose converts or removes nearly all of the main solid in the one layer within reach, so with a deeper reach it might go on.", "RPBE": 823.0}, {"member": "SiH3CH3", "note": "None up to 923 K in rev-vdW-DF2, r²SCAN+rVV10 and optB88-vdW. With shared crowding, 623 K. The cycles already deposit from 473 K in rev-vdW-DF2 (solid C), 523 K in r²SCAN+rVV10 (solid C), 498 K in optB88-vdW (solid C) and 473 K in RPBE (solid C), and only the favouring of that solid keeps this from counting. How much of it would form wasn't calculated. At 225 and 350 to 425 °C in RPBE the deposit's ratio of Si to Ir is over an eighth off 1, so some or all of it is another silicide or the metal, though it counts as IrSi. Any metal from the precursor by itself grows at this compound face's rates, though it would soon cover the face, so such growth may be false. The precursor's carbon has no sink in the model's main runs, so any that stays shuts the face, and limits the growth by assumption. A lack of deposition by the precursor alone, or a window's upper end, is therefore no sign that it's stable. In the other limit, if its carbon can also become graphite with no barrier, which may be too easy, the precursor alone first goes on depositing at 325 °C in rev-vdW-DF2. Only bare C atoms and chains become graphite, so any other fragments can jam the face, and delay that by over 100 K. Growth counts as self-limited at 325 °C in rev-vdW-DF2, but may not be saturated, since at up to 100 K less the deposit rises steeply with a longer dose. In rev-vdW-DF2 at 325 to 400 °C a dose converts or removes nearly all of the main solid in the one layer within reach, so with a deeper reach it might go on.", "RPBE": 498.0}, {"member": "SiH3Cl", "note": "With shared crowding, none. At 200 °C in rev-vdW-DF2; 175 and 250 °C in r²SCAN+rVV10; 225 °C in optB88-vdW; 325 and 475 to 650 °C in RPBE the deposit's ratio of Si to Ir is over an eighth off 1, so some or all of it is another silicide or the metal, though it counts as IrSi. Any metal from the precursor by itself grows at this compound face's rates, though it would soon cover the face, so such growth may be false. The precursor's carbon has no sink in the model's main runs, so any that stays shuts the face, and limits the growth by assumption. A lack of deposition by the precursor alone, or a window's upper end, is therefore no sign that it's stable. In the other limit, if its carbon can also become graphite with no barrier, which may be too easy, the precursor alone first goes on depositing at 325 °C in rev-vdW-DF2. Only bare C atoms and chains become graphite, so any other fragments can jam the face, and delay that by over 100 K. In rev-vdW-DF2 at 200 °C more of the metal goes into Ir4Si5 than into IrSi. It counts as the film because the whole deposit is within 9 at.% of its composition. Growth counts as self-limited at 325 °C in rev-vdW-DF2; 375 °C in r²SCAN+rVV10, but may not be saturated, since at up to 100 K less the deposit rises steeply with a longer dose. In rev-vdW-DF2 at 200 and 325 to 400 °C a dose converts or removes nearly all of the main solid in the one layer within reach, so with a deeper reach it might go on.", "rev-vdW-DF2": 448.0, "r²SCAN+rVV10": 448.0, "optB88-vdW": 448.0, "RPBE": 598.0}, {"member": "SiH3N(CH3)2", "note": "None up to 923 K in rev-vdW-DF2, r²SCAN+rVV10 and optB88-vdW. Any metal from the precursor by itself grows at this compound face's rates, though it would soon cover the face, so such growth may be false. The precursor's carbon has no sink in the model's main runs, so any that stays shuts the face, and limits the growth by assumption. A lack of deposition by the precursor alone, or a window's upper end, is therefore no sign that it's stable. In the other limit, if its carbon can also become graphite with no barrier, which may be too easy, the precursor alone first goes on depositing at 325 °C in rev-vdW-DF2. Only bare C atoms and chains become graphite, so any other fragments can jam the face, and delay that by over 100 K. Growth counts as self-limited at 325 °C in rev-vdW-DF2, but may not be saturated, since at up to 100 K less the deposit rises steeply with a longer dose. In rev-vdW-DF2 at 325 to 400 °C a dose converts or removes nearly all of the main solid in the one layer within reach, so with a deeper reach it might go on.", "RPBE": 423.0}, {"member": "SiH4", "note": "None up to 923 K in rev-vdW-DF2, r²SCAN+rVV10 and optB88-vdW. At 175 °C in RPBE the deposit's ratio of Si to Ir is over an eighth off 1, so some or all of it is another silicide or the metal, though it counts as IrSi. Any metal from the precursor by itself grows at this compound face's rates, though it would soon cover the face, so such growth may be false. At 250 °C in optB88-vdW the deposit rises in step with the precursor's dose, though the precursor alone deposits almost nothing. That run has only the shared steps, and may crowd the precursor's own O, N or Si differently, so either result may be false. The precursor's carbon has no sink in the model's main runs, so any that stays shuts the face, and limits the growth by assumption. A lack of deposition by the precursor alone, or a window's upper end, is therefore no sign that it's stable. In the other limit, if its carbon can also become graphite with no barrier, which may be too easy, the precursor alone first goes on depositing at 325 °C in rev-vdW-DF2. Only bare C atoms and chains become graphite, so any other fragments can jam the face, and delay that by over 100 K. Growth counts as self-limited at 325 °C in rev-vdW-DF2, but may not be saturated, since at up to 100 K less the deposit rises steeply with a longer dose. In rev-vdW-DF2 at 325 to 400 °C a dose converts or removes nearly all of the main solid in the one layer within reach, so with a deeper reach it might go on.", "RPBE": 423.0}, {"member": "SiH4 and then H2", "note": "None up to 923 K in rev-vdW-DF2, r²SCAN+rVV10 and optB88-vdW. At 175 °C in RPBE the deposit's ratio of Si to Ir is over an eighth off 1, so some or all of it is another silicide or the metal, though it counts as IrSi. Any metal from the precursor by itself grows at this compound face's rates, though it would soon cover the face, so such growth may be false. The precursor's carbon has no sink in the model's main runs, so any that stays shuts the face, and limits the growth by assumption. A lack of deposition by the precursor alone, or a window's upper end, is therefore no sign that it's stable. In the other limit, if its carbon can also become graphite with no barrier, which may be too easy, the precursor alone first goes on depositing at 325 °C in rev-vdW-DF2. Only bare C atoms and chains become graphite, so any other fragments can jam the face, and delay that by over 100 K. Growth counts as self-limited at 325 °C in rev-vdW-DF2, but may not be saturated, since at up to 100 K less the deposit rises steeply with a longer dose. At 200 °C in r²SCAN+rVV10, where no growth is given, Ir starts to deposit within 200 more cycles, though perhaps not as the pure film. A functional was run so long at one temperature at most, so growth may start late at others too. In rev-vdW-DF2 at 325 to 400 °C a dose converts or removes nearly all of the main solid in the one layer within reach, so with a deeper reach it might go on.", "RPBE": 423.0}, {"member": "SiHCl3 and then H2", "note": "None up to 923 K in r²SCAN+rVV10, optB88-vdW and RPBE. With shared crowding, none. At 225 °C in rev-vdW-DF2 the deposit's ratio of Si to Ir is over an eighth off 1, so some or all of it is another silicide or the metal, though it counts as IrSi. Any metal from the precursor by itself grows at this compound face's rates, though it would soon cover the face, so such growth may be false. The precursor's carbon has no sink in the model's main runs, so any that stays shuts the face, and limits the growth by assumption. A lack of deposition by the precursor alone, or a window's upper end, is therefore no sign that it's stable. In the other limit, if its carbon can also become graphite with no barrier, which may be too easy, the precursor alone first goes on depositing at 325 °C in rev-vdW-DF2. Only bare C atoms and chains become graphite, so any other fragments can jam the face, and delay that by over 100 K. In rev-vdW-DF2 at 225 to 250 °C a dose converts or removes nearly all of the main solid in the one layer within reach, so with a deeper reach it might go on.", "rev-vdW-DF2": 498.0}], "agreement": {"margin": 25.0, "all methods but RPBE": {"on_each_member's_sign": {"agree": 2, "disagree": 0}, "on_each_pair's_order": {"agree": 1, "disagree": 0}}, "all methods": {"on_each_member's_sign": {"agree": 2, "disagree": 0}, "on_each_pair's_order": {"agree": 1, "disagree": 0}}, "r²SCAN+rVV10 against rev-vdW-DF2": {"on_each_member's_sign": {"agree": 2, "disagree": 0}, "on_each_pair's_order": {"agree": 1, "disagree": 0}, "mean_difference": 37.5, "mean_absolute_difference_as_percent_of_the_mean_size": 7.3, "mean_absolute_difference_in_changes_between_members_as_percent_of_their_mean_size": 60.0}, "optB88-vdW against rev-vdW-DF2": {"on_each_member's_sign": {"agree": 2, "disagree": 0}, "on_each_pair's_order": {"agree": 1, "disagree": 0}, "mean_difference": 0.0, "mean_absolute_difference_as_percent_of_the_mean_size": 0.0, "mean_absolute_difference_in_changes_between_members_as_percent_of_their_mean_size": 0.0}, "RPBE against rev-vdW-DF2": {"on_each_member's_sign": {"agree": 2, "disagree": 0}, "on_each_pair's_order": {"agree": 1, "disagree": 0}, "mean_difference": 150.0, "mean_absolute_difference_as_percent_of_the_mean_size": 29.4, "mean_absolute_difference_in_changes_between_members_as_percent_of_their_mean_size": 0.0}}}, {"quantity": "the width of the film's window of self-limited growth up to 400 °C, in K (25 for each temperature in it)", "methods_and_checks": ["Our own mean-field simulations of thermal ALD on one face of the film, every 25 °C from 50 to 650 °C, with rate constants from plane-wave DFT: rev-vdW-DF2's structures and vibrations, and each functional's single points. Doses are 10 Pa of the precursor for 2 s and 100 Pa of each co-reactant for 10 s. optB88-vdW is close kin to rev-vdW-DF2, and RPBE has no dispersion, which can give a molecule a false barrier to landing. The model has only the film's own surface and buries free carbon only where a quantity says so, so it can miss the decomposition that ends a real window. It assumes that by-products never return, so that an uphill cycle can run, that a dose of Si or B limits itself, and that just one layer of a compound film can react in a cycle, and mixes freely. It also assumes that H and a co-reactant's own species don't crowd the precursor's, though in DFT's layers they do. Many windows rest on that, so a note gives rev-vdW-DF2's value with shared crowding where it differs. Each cycle has its own list of steps, whose choice can change a carbon-bearing precursor's growth hundreds of times, and decide whether there is any. A full layer can jam, since a step's products need their whole size in it, which can give a false lack of growth. Growth can be very sensitive to those sizes: making one residue 7% smaller cut one cycle's a hundredfold, and giving fragments that differ only in H their own sizes, in place of one, moved some onsets by over 200 K, in several functionals alike. Growth counts as the film's where it's near its composition, the precursor doesn't go on depositing with its residues, and no one foreign solid stays favoured, with over one atom a nm² of its foreign elements on the face, through all the doses (in unlimited growth, the precursor's) of the last cycle, or of most of the last ones where they swing. One usually is after some dose, so a real film may be impure. Growth doesn't count as self-limited where a longer dose of the precursor, or of a co-reactant with Al or Zn, was found to raise the deposit steeply, to several layers. All four functionals put every checked deposition from a halide, a carbonyl or RuO4 too far uphill, by about half of its enthalpy's mean size, so a lack of growth, or etching, may be false even where they agree. This model missed our pass mark against published processes (70% of each outcome right, and temperatures within 50 K, better than guessing their median and 75% in order). So did an earlier version, whose cases guided its changes. It ran at its own doses, on flat faces, and is fitted to no case, but wasn't built blind to any. Growth counted, self-limited or not, at any temperature that the paper tried, unless one foreign solid stayed favoured. The figures are rev-vdW-DF2's. Its new cases are too few for a pass. Of 6 processes that grew the metal, it grew it in 3, but all of those are just old cases with one more dose. In 6 that grew an oxide or a nitride, it grew no metal, but nothing else either. For 7 precursors, its temperatures of decomposition were a mean 219 K from the published ones (42% of the absolute temperature; +162 K with its sign), or 120 K (23%; +40 K) if their carbon can become graphite, against 85 K for guessing their median. Many of the published ones are only upper bounds, and one is disputed. On the old cases, which are no test of the changes, it grew the metal in 19 of the 24 that did (RPBE in 4, and rev-vdW-DF2 in 2 if every adsorbate crowds every other), and wrongly in 3 of the 11 that didn't. It was off by 78 K (16%; +58 K) in 18 lowest reported temperatures of growth, against 47 K for guessing, and by 267 K (50%; +255 K) in 8 of decomposition, or 126 K (24%; +37 K) with graphite, against 86 K. Temperatures outside 50 to 650 °C count as those ends, and without graphite 9 of the 15 precursors didn't decompose below 650 °C. Most of the processes that grew the metal burn the ligands of Ru, Rh or Ir, and none confirms the model's growth from a chloride, or of a silicide or an aluminide. The model also missed our pass mark on published processes for Co, Cu, Ni, Pt, W and four nitrides, with no silicide or aluminide among them. They were listed beforehand, but the model was then changed after runs on closely related cycles, and a few weren't calculated. In rev-vdW-DF2 it grew the metal in 13 of 15 that did (7 if every adsorbate crowds every other, and 4 in RPBE), though two of those were only a Cu precursor's own decomposition. The count stayed at 13 until more of nitrogen's steps were added, which made it 14, but that came after these results had been seen, so the gain is no test. It grew the metal in just 2 of 12 more that had been set aside as poorer tests. It grew a conducting nitride in 2 of 10 that did, and only from 450 °C. Of 28 that gave an oxide, another nitride or nothing, it wrongly grew the conductor in 11 (4 with that crowding), and nothing in 14. With O₂ or O₃ as the only co-reactant, all 12 processes of Co, Cu, Ni and W really gave oxides, but it gave the metal in 7. It was off by a mean 122 K (23% of the absolute temperature; +89 K with its sign) in 11 lowest reported temperatures of growth, most of all on the nitrides, against 79 K for guessing their median. In 11 temperatures of decomposition, many only bounds and none on Cu or Ni, it was off by 264 K (51%; +264 K), or 135 K (26%; +84 K) with graphite, against 66 K. Those figures count as 650 °C the 2 that didn't grow below that, and the 7 that didn't decompose (1 with graphite)."], "members": [{"member": "Si2Cl6 and then H2", "note": "Any metal from the precursor by itself grows at this compound face's rates, though it would soon cover the face, so such growth may be false. The precursor's carbon has no sink in the model's main runs, so any that stays shuts the face, and limits the growth by assumption. A lack of deposition by the precursor alone, or a window's upper end, is therefore no sign that it's stable. In the other limit, if its carbon can also become graphite with no barrier, which may be too easy, the precursor alone first goes on depositing at 325 °C in rev-vdW-DF2. Only bare C atoms and chains become graphite, so any other fragments can jam the face, and delay that by over 100 K. Near or below the simulated amounts of Cl*, DFT's layers rebuild the face or react, so their saturation is unsure, and a real face may go on reacting.", "rev-vdW-DF2": 0.0, "r²SCAN+rVV10": 0.0, "optB88-vdW": 0.0, "RPBE": 0.0}, {"member": "Si2H6", "note": "Any metal from the precursor by itself grows at this compound face's rates, though it would soon cover the face, so such growth may be false. At 250 °C in optB88-vdW the deposit rises in step with the precursor's dose, though the precursor alone deposits almost nothing. That run has only the shared steps, and may crowd the precursor's own O, N or Si differently, so either result may be false. The precursor's carbon has no sink in the model's main runs, so any that stays shuts the face, and limits the growth by assumption. A lack of deposition by the precursor alone, or a window's upper end, is therefore no sign that it's stable. In the other limit, if its carbon can also become graphite with no barrier, which may be too easy, the precursor alone first goes on depositing at 325 °C in rev-vdW-DF2. Only bare C atoms and chains become graphite, so any other fragments can jam the face, and delay that by over 100 K. Growth counts as self-limited at 325 °C in rev-vdW-DF2, but may not be saturated, since at up to 100 K less the deposit rises steeply with a longer dose. At 200 to 225 °C in RPBE the cycles don't settle, but swing, and their mean is given. Such swings need the model's uniform layer, and may not be real. In rev-vdW-DF2 at 325 to 400 °C a dose converts or removes nearly all of the main solid in the one layer within reach, so with a deeper reach it might go on.", "rev-vdW-DF2": 0.0, "r²SCAN+rVV10": 0.0, "optB88-vdW": 0.0}, {"member": "Si3H8", "note": "At 625 to 650 °C in RPBE the deposit's ratio of Si to Ir is over an eighth off 1, so some or all of it is another silicide or the metal, though it counts as IrSi. Any metal from the precursor by itself grows at this compound face's rates, though it would soon cover the face, so such growth may be false. At 250 °C in optB88-vdW the deposit rises in step with the precursor's dose, though the precursor alone deposits almost nothing. That run has only the shared steps, and may crowd the precursor's own O, N or Si differently, so either result may be false. The precursor's carbon has no sink in the model's main runs, so any that stays shuts the face, and limits the growth by assumption. A lack of deposition by the precursor alone, or a window's upper end, is therefore no sign that it's stable. In the other limit, if its carbon can also become graphite with no barrier, which may be too easy, the precursor alone first goes on depositing at 325 °C in rev-vdW-DF2. Only bare C atoms and chains become graphite, so any other fragments can jam the face, and delay that by over 100 K. Growth counts as self-limited at 325 °C in rev-vdW-DF2; 375 °C in r²SCAN+rVV10, but may not be saturated, since at up to 100 K less the deposit rises steeply with a longer dose. In rev-vdW-DF2 at 325 to 400 °C a dose converts or removes nearly all of the main solid in the one layer within reach, so with a deeper reach it might go on.", "rev-vdW-DF2": 0.0, "r²SCAN+rVV10": 0.0, "optB88-vdW": 0.0, "RPBE": 0.0}, {"member": "SiCl4 and then H2", "note": "Any metal from the precursor by itself grows at this compound face's rates, though it would soon cover the face, so such growth may be false. The precursor's carbon has no sink in the model's main runs, so any that stays shuts the face, and limits the growth by assumption. A lack of deposition by the precursor alone, or a window's upper end, is therefore no sign that it's stable. In the other limit, if its carbon can also become graphite with no barrier, which may be too easy, the precursor alone first goes on depositing at 325 °C in rev-vdW-DF2. Only bare C atoms and chains become graphite, so any other fragments can jam the face, and delay that by over 100 K. Near or below the simulated amounts of Cl*, DFT's layers rebuild the face or react, so their saturation is unsure, and a real face may go on reacting.", "rev-vdW-DF2": 0.0, "r²SCAN+rVV10": 0.0, "optB88-vdW": 0.0, "RPBE": 0.0}, {"member": "SiH2Cl2", "note": "With shared crowding, 0 K. At 350 °C in rev-vdW-DF2; 425 to 450 °C in r²SCAN+rVV10; 300 to 325 °C in optB88-vdW; 550 to 650 °C in RPBE the deposit's ratio of Si to Ir is over an eighth off 1, so some or all of it is another silicide or the metal, though it counts as IrSi. Any metal from the precursor by itself grows at this compound face's rates, though it would soon cover the face, so such growth may be false. The precursor's carbon has no sink in the model's main runs, so any that stays shuts the face, and limits the growth by assumption. A lack of deposition by the precursor alone, or a window's upper end, is therefore no sign that it's stable. In the other limit, if its carbon can also become graphite with no barrier, which may be too easy, the precursor alone first goes on depositing at 325 °C in rev-vdW-DF2. Only bare C atoms and chains become graphite, so any other fragments can jam the face, and delay that by over 100 K. In rev-vdW-DF2 at 300 to 400 °C a dose converts or removes nearly all of the main solid in the one layer within reach, so with a deeper reach it might go on. Near or below the simulated amounts of Cl*, DFT's layers rebuild the face or react, so their saturation is unsure, and a real face may go on reacting.", "rev-vdW-DF2": 50.0, "r²SCAN+rVV10": 50.0, "RPBE": 0.0}, {"member": "SiH2I2", "note": "At 550 °C in RPBE the deposit's ratio of Si to Ir is over an eighth off 1, so some or all of it is another silicide or the metal, though it counts as IrSi. Any metal from the precursor by itself grows at this compound face's rates, though it would soon cover the face, so such growth may be false. At 250 °C in optB88-vdW the deposit rises in step with the precursor's dose, though the precursor alone deposits almost nothing. That run has only the shared steps, and may crowd the precursor's own O, N or Si differently, so either result may be false. The precursor's carbon has no sink in the model's main runs, so any that stays shuts the face, and limits the growth by assumption. A lack of deposition by the precursor alone, or a window's upper end, is therefore no sign that it's stable. In the other limit, if its carbon can also become graphite with no barrier, which may be too easy, the precursor alone first goes on depositing at 325 °C in rev-vdW-DF2. Only bare C atoms and chains become graphite, so any other fragments can jam the face, and delay that by over 100 K. Growth counts as self-limited at 325 °C in rev-vdW-DF2, but may not be saturated, since at up to 100 K less the deposit rises steeply with a longer dose. In rev-vdW-DF2 at 325 to 400 °C a dose converts or removes nearly all of the main solid in the one layer within reach, so with a deeper reach it might go on.", "rev-vdW-DF2": 0.0, "r²SCAN+rVV10": 0.0, "optB88-vdW": 0.0, "RPBE": 0.0}, {"member": "SiH3CH3", "note": "With shared crowding, 50 K. At 225 and 350 to 425 °C in RPBE the deposit's ratio of Si to Ir is over an eighth off 1, so some or all of it is another silicide or the metal, though it counts as IrSi. Any metal from the precursor by itself grows at this compound face's rates, though it would soon cover the face, so such growth may be false. The precursor's carbon has no sink in the model's main runs, so any that stays shuts the face, and limits the growth by assumption. A lack of deposition by the precursor alone, or a window's upper end, is therefore no sign that it's stable. In the other limit, if its carbon can also become graphite with no barrier, which may be too easy, the precursor alone first goes on depositing at 325 °C in rev-vdW-DF2. Only bare C atoms and chains become graphite, so any other fragments can jam the face, and delay that by over 100 K. Growth counts as self-limited at 325 °C in rev-vdW-DF2, but may not be saturated, since at up to 100 K less the deposit rises steeply with a longer dose. In rev-vdW-DF2 at 325 to 400 °C a dose converts or removes nearly all of the main solid in the one layer within reach, so with a deeper reach it might go on.", "rev-vdW-DF2": 0.0, "r²SCAN+rVV10": 0.0, "optB88-vdW": 0.0, "RPBE": 100.0}, {"member": "SiH3Cl", "note": "With shared crowding, 0 K. At 200 °C in rev-vdW-DF2; 175 and 250 °C in r²SCAN+rVV10; 225 °C in optB88-vdW; 325 and 475 to 650 °C in RPBE the deposit's ratio of Si to Ir is over an eighth off 1, so some or all of it is another silicide or the metal, though it counts as IrSi. Any metal from the precursor by itself grows at this compound face's rates, though it would soon cover the face, so such growth may be false. The precursor's carbon has no sink in the model's main runs, so any that stays shuts the face, and limits the growth by assumption. A lack of deposition by the precursor alone, or a window's upper end, is therefore no sign that it's stable. In the other limit, if its carbon can also become graphite with no barrier, which may be too easy, the precursor alone first goes on depositing at 325 °C in rev-vdW-DF2. Only bare C atoms and chains become graphite, so any other fragments can jam the face, and delay that by over 100 K. In rev-vdW-DF2 at 200 °C more of the metal goes into Ir4Si5 than into IrSi. It counts as the film because the whole deposit is within 9 at.% of its composition. Growth counts as self-limited at 325 °C in rev-vdW-DF2; 375 °C in r²SCAN+rVV10, but may not be saturated, since at up to 100 K less the deposit rises steeply with a longer dose. In rev-vdW-DF2 at 200 and 325 to 400 °C a dose converts or removes nearly all of the main solid in the one layer within reach, so with a deeper reach it might go on.", "rev-vdW-DF2": 50.0, "RPBE": 100.0}, {"member": "SiH3N(CH3)2", "note": "Any metal from the precursor by itself grows at this compound face's rates, though it would soon cover the face, so such growth may be false. The precursor's carbon has no sink in the model's main runs, so any that stays shuts the face, and limits the growth by assumption. A lack of deposition by the precursor alone, or a window's upper end, is therefore no sign that it's stable. In the other limit, if its carbon can also become graphite with no barrier, which may be too easy, the precursor alone first goes on depositing at 325 °C in rev-vdW-DF2. Only bare C atoms and chains become graphite, so any other fragments can jam the face, and delay that by over 100 K. Growth counts as self-limited at 325 °C in rev-vdW-DF2, but may not be saturated, since at up to 100 K less the deposit rises steeply with a longer dose. In rev-vdW-DF2 at 325 to 400 °C a dose converts or removes nearly all of the main solid in the one layer within reach, so with a deeper reach it might go on.", "rev-vdW-DF2": 0.0, "r²SCAN+rVV10": 0.0, "optB88-vdW": 0.0}, {"member": "SiH4", "note": "At 175 °C in RPBE the deposit's ratio of Si to Ir is over an eighth off 1, so some or all of it is another silicide or the metal, though it counts as IrSi. Any metal from the precursor by itself grows at this compound face's rates, though it would soon cover the face, so such growth may be false. At 250 °C in optB88-vdW the deposit rises in step with the precursor's dose, though the precursor alone deposits almost nothing. That run has only the shared steps, and may crowd the precursor's own O, N or Si differently, so either result may be false. The precursor's carbon has no sink in the model's main runs, so any that stays shuts the face, and limits the growth by assumption. A lack of deposition by the precursor alone, or a window's upper end, is therefore no sign that it's stable. In the other limit, if its carbon can also become graphite with no barrier, which may be too easy, the precursor alone first goes on depositing at 325 °C in rev-vdW-DF2. Only bare C atoms and chains become graphite, so any other fragments can jam the face, and delay that by over 100 K. Growth counts as self-limited at 325 °C in rev-vdW-DF2, but may not be saturated, since at up to 100 K less the deposit rises steeply with a longer dose. In rev-vdW-DF2 at 325 to 400 °C a dose converts or removes nearly all of the main solid in the one layer within reach, so with a deeper reach it might go on.", "rev-vdW-DF2": 0.0, "r²SCAN+rVV10": 0.0, "optB88-vdW": 0.0}, {"member": "SiH4 and then H2", "note": "At 175 °C in RPBE the deposit's ratio of Si to Ir is over an eighth off 1, so some or all of it is another silicide or the metal, though it counts as IrSi. Any metal from the precursor by itself grows at this compound face's rates, though it would soon cover the face, so such growth may be false. The precursor's carbon has no sink in the model's main runs, so any that stays shuts the face, and limits the growth by assumption. A lack of deposition by the precursor alone, or a window's upper end, is therefore no sign that it's stable. In the other limit, if its carbon can also become graphite with no barrier, which may be too easy, the precursor alone first goes on depositing at 325 °C in rev-vdW-DF2. Only bare C atoms and chains become graphite, so any other fragments can jam the face, and delay that by over 100 K. Growth counts as self-limited at 325 °C in rev-vdW-DF2, but may not be saturated, since at up to 100 K less the deposit rises steeply with a longer dose. At 200 °C in r²SCAN+rVV10, where no growth is given, Ir starts to deposit within 200 more cycles, though perhaps not as the pure film. A functional was run so long at one temperature at most, so growth may start late at others too. In rev-vdW-DF2 at 325 to 400 °C a dose converts or removes nearly all of the main solid in the one layer within reach, so with a deeper reach it might go on.", "rev-vdW-DF2": 0.0, "r²SCAN+rVV10": 0.0, "optB88-vdW": 0.0}, {"member": "SiHCl3 and then H2", "note": "With shared crowding, 0 K. At 225 °C in rev-vdW-DF2 the deposit's ratio of Si to Ir is over an eighth off 1, so some or all of it is another silicide or the metal, though it counts as IrSi. Any metal from the precursor by itself grows at this compound face's rates, though it would soon cover the face, so such growth may be false. The precursor's carbon has no sink in the model's main runs, so any that stays shuts the face, and limits the growth by assumption. A lack of deposition by the precursor alone, or a window's upper end, is therefore no sign that it's stable. In the other limit, if its carbon can also become graphite with no barrier, which may be too easy, the precursor alone first goes on depositing at 325 °C in rev-vdW-DF2. Only bare C atoms and chains become graphite, so any other fragments can jam the face, and delay that by over 100 K. In rev-vdW-DF2 at 225 to 250 °C a dose converts or removes nearly all of the main solid in the one layer within reach, so with a deeper reach it might go on.", "rev-vdW-DF2": 25.0, "r²SCAN+rVV10": 0.0, "optB88-vdW": 0.0, "RPBE": 0.0}]}]}